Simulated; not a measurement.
{"formula": "Ba8Hf3Sb4O24", "space_group": "I4/mmm", "property": "surface energy and band edges", "of": {"face": "(1 1 0)", "terminations": ["half a plane of O, with 2 O at 0.13 Å beneath it as cut", "half a plane of O, with Ba4HfSb2O4 at 1.45 Å beneath it as cut"]}, "method": {"name": "r²SCAN on a slab", "program": "dft"}, "notes": ["The cut leaves half of one plane on each side, and a face that ends in a whole plane can have very different values.", "The slab's two sides differ, so its energy and stress are their means, and any pair of numbers is in the order of the terminations.", "The slab is bare and stoichiometric. A learned potential (PET-OMat) chose its cut.", "The values leave out spin–orbit coupling.", "The remaining notes are on the crystal's structure and ground state.", "The gap in r²SCAN is typically 20 to 30% too narrow, by our tests."], "caution": "Some of these results are doubtful; see the notes after them.", "values": {"mean_surface_energy_J_per_m2": null, "ionisation_energy_eV": null, "electron_affinity_eV": null}, "structure": {"cell": {"a": 8.256, "c": 16.635}, "sites": [["Ba", "16m", 0.2336, 0.2336, 0.3816], ["Hf", "2a", 0, 0, 0], ["Hf", "4d", 0, 0.5, 0.25], ["Sb", "4c", 0, 0.5, 0], ["Sb", "4e", 0, 0, 0.2424], ["O", "4e", 0, 0, 0.1247], ["O", "4e", 0, 0, 0.3575], ["O", "8g", 0, 0.5, 0.1243], ["O", "8i", 0.2518, 0, 0], ["O", "8j", 0.2298, 0.5, 0], ["O", "16n", 0, 0.2468, 0.2436]], "relaxed_in": "r²SCAN", "starting_structure": "a guess, made by putting other elements into another crystal's structure, and relaxing or resizing it with learned potentials", "slab": {"atoms": 117, "thickness_A": 17.5, "surface_cell": {"a": 10.16, "b": 10.16, "gamma": 109.9}}}, "ground_state": {"method": "r²SCAN", "program": "dft", "energy_above_hull_meV_per_atom": 0, "magnetic_order": "none"}, "notes_on_the_results": {"notes": ["Those differ slightly, which adds to the error of any difference between the runs, and can by itself fail a check.", "As cut, the slab has an electric field inside, from a polar cut or from charge that passes between its sides, and it wasn't relaxed. Another termination of this face needn't have one. Such a field tilts a slab's levels, and makes its energy depend on its thickness. So its figures are unreliable, and none is given as a value.", "The cut breaks 24.7 Ba–O (2.76 to 3.11 Å), 3.1 Hf–O (2.08 to 2.09 Å) and 3.1 Sb–O (2.04 to 2.05 Å) bonds per nm², for the two new faces together."], "on_the_method": {"known_error": "None applies, since it gives no value."}}, "run_times": {"this_property": ["The learned potential PET-OMat, first guess at the structure, which DFT may not use (39 atoms): 11 s on 4 vCPUs (AMD EPYC).", "The learned potential PET-OMat, screening and relaxations of candidate slabs, 6 runs: from 93 s (at most 128 atoms, 1 face) to 9.6 min (at most 128 atoms, 7 faces) on 16 vCPUs, summing to 27 min.", "r²SCAN single point, 22 runs: from 27 s (78 atoms, 6 k-points, cell with vacuum) to 21 min (117 atoms, 42 k-points, cell with vacuum) on 16 vCPUs, summing to 88 min.", "r²SCAN single point, 6 runs (39 atoms): from 35 s (3×3×3 k-mesh) to 46 s (20 k-points) on 4 vCPUs, summing to 4.1 min.", "r²SCAN relaxation in a fixed cell, 4 runs (4 k-points, cell with vacuum): from 95 s (78 atoms, 9 steps) to 12 min (117 atoms, 21 steps) on 16 vCPUs, summing to 21 min.", "r²SCAN single point with band energies, 2 runs (cell with vacuum): 6.5 min (117 atoms, 12 k-points, bands at 17 k-points) and 16 min (195 atoms, 4 k-points, bands at 12 k-points) on 16 vCPUs (Intel Xeon).", "r²SCAN single point with band energies (39 atoms, 16 k-points, bands at 1 k-point): 24 s on 4 vCPUs (AMD EPYC).", "HSE06 single point with band energies (39 atoms, 16 k-points, bands at 1 k-point): 34 s on 16 vCPUs (Intel Xeon).", "HSE06 single point, 2 runs (4 k-points, cell with vacuum): 3.1 min (78 atoms) and 4.5 min (117 atoms) on 16 vCPUs.", "r²SCAN single point, 2 runs (117 atoms, cell with vacuum): 5.4 min (9 k-points) and 22 min (49 k-points) on 16 vCPUs (Intel Xeon).", "Together these used 52 vCPU-hours.", "These runs were for 7 cuts of its faces together."]}}